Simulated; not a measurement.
{"formula": "Ac2(CN2)NI", "space_group": "Cmmm", "property": "Bader charges", "method": {"name": "r²SCAN, with Bader's analysis of the density", "program": "our DFT code", "known_error": "In our tests on over 100 crystals, our DFT code's and VASP's mean charges of an element differed by 0.01 e in the median, and by about 0.3 e at most, in perchlorates, where our DFT code's match a calculation with all the electrons."}, "notes": ["Sites are numbered by element in the order of the structure's list, and are given only where an element's atoms differ by 0.05 e or more.", "A Bader charge is not an oxidation state: in a salt it's usually smaller, and in an alloy it also counts how the atoms share the space.", "Our own script averages the atoms' charges, and gives any maximum of the density on a bond between two like atoms of a non-metal or metalloid to those atoms.", "The values leave out spin–orbit coupling.", "The remaining notes are on the crystal's structure and ground state.", "The gap in r²SCAN is typically 20 to 30% too narrow, by our tests."], "structure": {"cell": {"a": 10.151, "b": 14.368, "c": 4.165}, "sites": [["Ac", "4g", 0.2213, 0, 0], ["Ac", "4j", 0, 0.3641, 0.5], ["C", "4e", 0.25, 0.25, 0], ["N", "4h", 0.3488, 0, 0.5], ["N", "8p", 0.1776, 0.319, 0], ["I", "4j", 0, 0.1283, 0.5]], "relaxed_in": "r²SCAN", "starting_structure": "a guess, made by putting other elements into a structure that a learned potential had relaxed, and scaling its cell"}, "values": {"mean_charges_e": {"Ac": 2.09, "C": 1.72, "N": -1.73, "I": -0.73}, "charges_of_unlike_sites_e": {"Ac1": 2.05, "Ac2": 2.13, "N1": -1.87, "N2": -1.66}, "mean_basin_volumes_Å3": {"Ac": 24.2, "C": 6.9, "N": 18.3, "I": 41.7}}, "ground_state": {"method": "r²SCAN", "program": "our DFT code", "energy_above_hull_meV_per_atom": 0, "magnetic_order": "none"}, "run_times": {"this_property": ["Our DFT code, r²SCAN single point with Bader charges (14 atoms, 144 k-points): 64 s on 4 vCPUs (Intel Xeon)."]}}